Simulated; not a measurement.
{"material": "Fm-3m CoSi₂(111) on R-3m MgCN₂(01-12)", "family": "metals on semiconductors and insulators", "design": {"substrate": "MgCN2", "film": "CoSi2", "fit": 1}, "method": "One abrupt interface between two stoichiometric slabs in vacuum, at 0 K, with the film strained to the substrate. Indices are on the axes of each space group's standard setting. Each crystal was relaxed beforehand in r²SCAN+rVV10 in VASP. The learned potential PET-MAD ranked its faces and endings, and with D3 chose the arrangement, and but for magnetic metals and some other magnets set the film's thinning and inner displacements and each slab's far face, which DFT holds as they are. r²SCAN+rVV10 in our DFT code (PAW, 480 eV, dipole correction) relaxed up to 6 Å on each side of the interface, and the same atoms of each slab alone, for up to three pairs of endings. The values are those of the pair with the highest work of separation less the cost of its two cuts, which is the potential's less what the bare slabs gain in DFT. Band edges are those of the unstrained bulk crystals in HSE06, plus any spin–orbit shift from r²SCAN in VASP, lined up by the atoms' potentials in each slab's middle, and followed to the interface along any field there.", "check_against_measurements": {"summary": "The barriers were compared with published measurements on 249 pairs, whatever face was measured and with a pair's two barriers related by its measured gap, and were 0.45 eV off for electrons and 0.53 for holes (root mean square), with the largest misses on wide gaps. Their differences between two substrates under one metal beat predicting none, though for electrons only narrowly without the gaps of over 5 eV, but those between two metals on one substrate didn't: they were 0.44 eV off against 0.38, though 70% of those measured at 0.2 eV or more had the right sign. The works were compared with those of 62 pairs, mostly from liquid drops on ceramics or glass and then raised by 28% (the median by which the solid metals' calculated surface energies exceed their liquids' measured surface tensions), and were 0.76 J/m² too high on average, most of all on nitrides, SiC and diamond, and their differences were worse than predicting none (1.04 against 0.54 J/m²). The dipole is unchecked. Where two metals' barriers were calculated to differ by 0.65 eV or more, the measured difference was typically a third of that, so a ranking of metals is the calculation's, and may not hold in real contacts. The 25 electron barriers that were calculated at 0.6 eV or less, with 1.5 eV or more for holes, were 0.5 eV too low on average. About a fifth of the library was added after this comparison: most of its magnets, ordered alloys and semimetals, every crystal of over 24 atoms, and those with Pr, Nd or a noble gas. Eleven electron barriers with those metals, seven of them Cr's, were then 0.77 eV off, or 0.43 without Cr on BN, which was 2.2 eV too low. Three more were stopped unfinished.", "properties": {"electron barrier": {"bar": "missed, with an error in a change of substrate of 0.63 eV, against a bar of 0.40 and 1.31 for predicting no change", "least_change_taken_as_resolved": "0.65 eV"}, "hole barrier": {"bar": "missed, with an error in a change of substrate of 0.80 eV, against a bar of 0.40 and 1.71 for predicting no change", "least_change_taken_as_resolved": "0.8 eV"}}, "failed": {"a barrier's change between two metals on one substrate": "an error of 0.44 eV, against a bar of 0.40 and 0.38 for predicting no change", "work of separation": "an error in a change of 1.04 J/m², against a bar of 0.45 and 0.54 for predicting no change"}}, "known_limit": "Against measurements of liquid metals on crystals with a gap, this method's works of separation did worse than predicting no change. They are those of ideal, clean faces, and can be many times the measured ones, above all on diamond, SiC and nitrides. Our DFT code often warns that a k-mesh, which is shifted off Γ, lacks the crystal's symmetry. For 107 bulk crystals with that warning, the HSE06 gaps were within 0.1 eV of VASP's. Its effect on the slabs is untested.", "warnings": ["Nothing tests how far the two crystals would react in time, or whether this interface could be grown. Other faces, endings or oxygen contents can give very different values."], "substrate": {"formula": "MgCN2", "space_group": "R-3m", "lattice_lengths_A": [3.243, 3.243, 14.116], "face": "(01-12)", "cells_in_the_ending": 1, "outer_planes_before_relaxing": "N, MgC at 0.5 Å, N at 0.9 Å, N at 2.6 Å", "on_the_relaxed_bare_face": "each element's outermost atom lies at a depth of 0.0 Å for N, 0.3 Å for C and 0.5 Å for Mg", "hse06_gap_eV": 5.03, "r2scan_rvv10_gap_without_spin_orbit_coupling_eV": 4.21, "spin_orbit_coupling_included": false, "bare_ionisation_energy_eV": 6.16, "bare_electron_affinity_eV": 1.13}, "film": {"formula": "CoSi2", "space_group": "Fm-3m", "lattice_lengths_A": [5.308, 5.308, 5.308], "face": "(111)", "cells_in_the_ending": 1, "outer_planes_before_relaxing": "Si, Co at 0.8 Å, Si at 1.5 Å", "on_the_relaxed_bare_face": "each element's outermost atom lies at a depth of 0.0 Å for Si and 0.7 Å for Co", "note": "The lattice lengths are the unstrained crystal's, and the bare levels the strained film's.", "bare_work_function_eV": 5.22}, "fit": "8 cells of CoSi₂(111) on 6 of MgCN₂(01-12), with [1-21] along [2-1-10], in 98.5 Å² and 264 atoms; the film is strained by +1.2% and −0.2% in the plane and −0.2% along its normal", "values": {"electron_barrier_eV": 2.61, "hole_barrier_eV": 2.42, "work_of_separation_J_per_m2": 0.6, "shortest_distance_across_A": 1.93, "interface_dipole_eV": 1.49}, "standard_errors": {}, "definitions": {"electron_barrier_eV": "The substrate's conduction edge less the Fermi level.", "hole_barrier_eV": "The Fermi level less the substrate's valence edge.", "work_of_separation_J_per_m2": "The energy to part the interface into two relaxed slabs, with the film still strained.", "shortest_distance_across_A": "The shortest distance between an atom of the substrate and one of the film.", "interface_dipole_eV": "How far joining raises the film's levels against the substrate's, from where a common vacuum level puts them."}, "search": ["the learned potential PET-MAD, with D3's dispersion, relaxed 32 placings, and has a work of separation of 0.57 J/m² for this one", "MgCN₂ ends, before relaxing and in one cell of its face, in N, MgC at 0.5 Å, N at 0.9 Å, N at 2.6 Å", "CoSi₂ ends, before relaxing and in one cell of its face, in Si, Co at 0.8 Å, Si at 1.5 Å"], "other_endings": [], "bonding": "shortest distance across 1.93 Å (Si–N, the film's atom first); contacts within 1.17 times their covalent radii and 0.7 Å of both atoms' shortest: Si–N 3.0 per nm² at 1.93–2.00 Å", "structure": {"cell_A": [[6.486, 0.0, 0.0], [0.0, 15.193, 0.0], [0.0, 0.0, 43.2]], "symbols": "N Mg C N N Mg C N N Mg C N N Mg C N N Mg C N N Mg C N N Mg C N N Mg C N N Mg C N N Mg C N N Mg C N N Mg C N N Mg C N N Mg C N N Mg C N N Mg C N N Mg C N N Mg C N N Mg C N N Mg C N N Mg C N N Mg C N N Mg C N N Mg C N N Mg C N N Mg C N N Mg C N N Mg C N N Mg C N N Mg C N N Mg C N N Mg C N N Mg C N N Mg C N N Mg C N N Mg C N N Mg C N N Mg C N N Mg C N N Mg C N N Mg C N N Mg C N Si Co Si Si Co Si Si Co Si Si Co Si Si Co Si Si Co Si Si Co Si Si Co Si Si Co Si Si Co Si Si Co Si Si Co Si Si Co Si Si Co Si Si Co Si Si Co Si Si Co Si Si Co Si Si Co Si Si Co Si Si Co Si Si Co Si Si Co Si Si Co Si Si Co Si Si Co Si Si Co Si Si Co Si Si Co Si Si Co Si Si Co Si Si Co Si", "substrate_atoms": 168, "positions_from_the_learned_potential_A": [[1.62, 2.48, 7.08], [3.24, 3.78, 7.52], [1.62, 1.31, 7.4], [1.62, 0.13, 7.77], [3.24, 3.56, 9.65], [1.62, 4.95, 10.01], [6.48, 2.41, 10.06], [6.49, 1.26, 10.48], [1.62, 4.58, 12.19], [0.0, 0.91, 12.65], [1.62, 3.44, 12.65], [1.62, 2.3, 13.1], [3.24, 0.56, 14.8], [1.62, 1.95, 15.26], [3.24, 4.48, 15.26], [0.0, 3.34, 15.71], [1.62, 1.59, 17.41], [0.0, 2.99, 17.87], [1.62, 0.46, 17.87], [1.62, 4.38, 18.32], [3.25, 2.64, 20.07], [1.63, 4.04, 20.45], [0.0, 1.49, 20.51], [0.01, 0.34, 20.94], [1.65, 3.61, 22.69], [6.46, 15.17, 23.12], [1.61, 2.53, 23.22], [1.57, 1.42, 23.78], [1.62, 7.54, 7.08], [3.24, 8.85, 7.52], [1.62, 6.38, 7.4], [1.62, 5.2, 7.77], [3.24, 8.62, 9.65], [1.62, 10.01, 10.01], [6.48, 7.47, 10.06], [6.49, 6.33, 10.48], [1.62, 9.65, 12.19], [0.0, 5.98, 12.65], [1.62, 8.51, 12.65], [1.62, 7.37, 13.1], [3.24, 5.62, 14.8], [1.62, 7.01, 15.26], [3.24, 9.55, 15.26], [0.0, 8.41, 15.71], [1.62, 6.66, 17.41], [0.0, 8.05, 17.87], [1.62, 5.52, 17.87], [1.62, 9.45, 18.32], [3.24, 7.7, 20.06], [1.61, 9.11, 20.45], [6.48, 6.56, 20.5], [6.47, 5.42, 20.94], [1.59, 8.77, 22.67], [6.48, 5.1, 23.08], [1.6, 7.58, 22.98], [1.61, 6.41, 23.27], [1.62, 12.61, 7.08], [3.24, 13.91, 7.52], [1.62, 11.44, 7.4], [1.62, 10.26, 7.77], [3.24, 13.68, 9.65], [1.62, 15.07, 10.01], [6.48, 12.54, 10.06], [6.49, 11.39, 10.48], [1.62, 14.71, 12.19], [0.0, 11.04, 12.65], [1.62, 13.57, 12.65], [1.62, 12.43, 13.1], [3.24, 10.68, 14.8], [1.62, 12.08, 15.26], [3.24, 14.61, 15.26], [0.0, 13.47, 15.71], [1.62, 11.72, 17.41], [0.0, 13.12, 17.87], [1.62, 10.58, 17.87], [1.62, 14.51, 18.32], [3.25, 12.77, 20.07], [1.63, 14.18, 20.46], [6.47, 11.64, 20.49], [6.44, 10.49, 20.92], [1.66, 13.94, 22.71], [0.04, 10.19, 23.06], [1.65, 12.74, 22.97], [1.62, 11.57, 23.27], [4.86, 2.48, 7.08], [6.48, 3.78, 7.52], [4.86, 1.31, 7.4], [4.86, 0.13, 7.77], [6.48, 3.56, 9.65], [4.86, 4.95, 10.01], [3.24, 2.41, 10.06], [3.24, 1.26, 10.48], [4.86, 4.58, 12.19], [3.24, 0.91, 12.65], [4.86, 3.44, 12.65], [4.86, 2.3, 13.1], [6.49, 0.56, 14.8], [4.86, 1.95, 15.26], [6.49, 4.48, 15.26], [3.24, 3.34, 15.71], [4.86, 1.59, 17.41], [3.24, 2.99, 17.87], [4.86, 0.46, 17.87], [4.86, 4.38, 18.32], [0.0, 2.63, 20.08], [4.86, 4.05, 20.47], [3.25, 1.5, 20.49], [3.25, 0.35, 20.92], [4.87, 3.78, 22.76], [3.26, 0.06, 23.06], [4.89, 2.56, 22.98], [4.89, 1.38, 23.2], [4.86, 7.54, 7.08], [6.48, 8.85, 7.52], [4.86, 6.38, 7.4], [4.86, 5.2, 7.77], [6.48, 8.62, 9.65], [4.86, 10.01, 10.01], [3.24, 7.47, 10.06], [3.24, 6.33, 10.48], [4.86, 9.65, 12.19], [3.24, 5.98, 12.65], [4.86, 8.51, 12.65], [4.86, 7.37, 13.1], [6.49, 5.62, 14.8], [4.86, 7.01, 15.26], [6.49, 9.55, 15.26], [3.24, 8.41, 15.71], [4.86, 6.66, 17.41], [3.24, 8.05, 17.87], [4.86, 5.52, 17.87], [4.86, 9.45, 18.32], [6.48, 7.69, 20.05], [4.86, 9.11, 20.42], [3.25, 6.56, 20.5], [3.26, 5.42, 20.95], [4.88, 8.76, 22.65], [3.24, 5.1, 23.13], [4.86, 7.68, 23.18], [4.82, 6.6, 23.79], [4.86, 12.61, 7.08], [6.48, 13.91, 7.52], [4.86, 11.44, 7.4], [4.86, 10.26, 7.77], [6.48, 13.68, 9.65], [4.86, 15.07, 10.01], [3.24, 12.54, 10.06], [3.24, 11.39, 10.48], [4.86, 14.71, 12.19], [3.24, 11.04, 12.65], [4.86, 13.57, 12.65], [4.86, 12.43, 13.1], [6.49, 10.68, 14.8], [4.86, 12.08, 15.26], [6.49, 14.61, 15.26], [3.24, 13.47, 15.71], [4.86, 11.72, 17.41], [3.24, 13.12, 17.87], [4.86, 10.58, 17.87], [4.86, 14.51, 18.32], [0.01, 12.77, 20.06], [4.87, 14.16, 20.44], [3.25, 11.63, 20.49], [3.26, 10.48, 20.93], [4.87, 13.65, 22.76], [3.15, 10.12, 23.05], [4.83, 12.55, 23.26], [4.78, 11.41, 23.76], [2.38, 10.91, 36.12], [0.21, 10.9, 35.51], [1.29, 12.8, 34.75], [0.22, 10.9, 33.21], [1.29, 12.8, 32.45], [2.36, 10.9, 31.69], [1.29, 12.79, 30.15], [2.36, 10.89, 29.39], [0.18, 10.9, 28.66], [2.38, 10.87, 27.1], [0.18, 10.88, 26.4], [1.25, 12.78, 25.84], [2.38, 14.71, 36.12], [0.21, 14.7, 35.51], [1.29, 1.41, 34.75], [0.22, 14.7, 33.21], [1.29, 1.41, 32.45], [2.36, 14.7, 31.69], [1.27, 1.41, 30.16], [2.34, 14.7, 29.41], [0.18, 14.7, 28.62], [2.32, 14.71, 27.13], [0.18, 14.68, 26.3], [1.26, 1.4, 25.66], [5.62, 12.81, 36.12], [3.46, 12.8, 35.51], [4.53, 14.7, 34.75], [3.46, 12.8, 33.21], [4.53, 14.7, 32.45], [5.6, 12.8, 31.69], [4.52, 14.7, 30.15], [5.6, 12.8, 29.4], [3.42, 12.8, 28.68], [5.58, 12.79, 27.12], [3.4, 12.81, 26.44], [4.49, 14.69, 25.84], [2.38, 3.31, 36.12], [0.21, 3.31, 35.51], [1.29, 5.21, 34.75], [0.22, 3.31, 33.21], [1.29, 5.21, 32.45], [2.36, 3.31, 31.69], [1.29, 5.22, 30.15], [2.34, 3.3, 29.41], [0.18, 3.3, 28.64], [2.32, 3.28, 27.13], [0.16, 3.3, 26.34], [1.26, 5.2, 25.85], [5.62, 1.41, 36.12], [3.46, 1.41, 35.51], [4.53, 3.31, 34.75], [3.46, 1.41, 33.21], [4.53, 3.31, 32.45], [5.6, 1.41, 31.69], [4.52, 3.3, 30.15], [5.6, 1.4, 29.39], [3.41, 1.41, 28.67], [5.6, 1.39, 27.1], [3.42, 1.39, 26.42], [4.47, 3.31, 25.85], [2.38, 7.11, 36.12], [0.21, 7.11, 35.51], [1.29, 9.01, 34.75], [0.22, 7.11, 33.21], [1.29, 9.0, 32.45], [2.36, 7.11, 31.69], [1.28, 9.0, 30.15], [2.36, 7.12, 29.38], [0.18, 7.11, 28.68], [2.39, 7.12, 27.08], [0.19, 7.1, 26.45], [1.25, 9.01, 25.8], [5.62, 5.21, 36.12], [3.46, 5.21, 35.51], [4.53, 7.11, 34.75], [3.46, 5.21, 33.21], [4.53, 7.1, 32.45], [5.6, 5.21, 31.69], [4.52, 7.11, 30.16], [5.6, 5.2, 29.41], [3.43, 5.21, 28.67], [5.58, 5.2, 27.14], [3.41, 5.17, 26.39], [4.53, 7.01, 25.67], [5.62, 9.01, 36.12], [3.46, 9.01, 35.51], [4.53, 10.91, 34.75], [3.46, 9.01, 33.21], [4.53, 10.9, 32.45], [5.6, 9.01, 31.69], [4.53, 10.9, 30.16], [5.58, 9.01, 29.39], [3.44, 9.01, 28.57], [5.58, 9.0, 27.09], [3.46, 9.0, 26.23], [4.53, 10.98, 25.63]], "relaxed_positions_A": [[1.62, 2.48, 7.08], [3.24, 3.78, 7.52], [1.62, 1.31, 7.4], [1.62, 0.13, 7.77], [3.24, 3.56, 9.65], [1.62, 4.95, 10.01], [6.48, 2.41, 10.06], [6.49, 1.26, 10.48], [1.62, 4.58, 12.19], [0.0, 0.91, 12.65], [1.62, 3.44, 12.65], [1.62, 2.3, 13.1], [3.24, 0.56, 14.8], [1.62, 1.95, 15.26], [3.24, 4.48, 15.26], [0.0, 3.34, 15.71], [1.62, 1.59, 17.41], [0.0, 2.99, 17.87], [1.62, 0.46, 17.87], [1.62, 4.38, 18.32], [3.25, 2.64, 20.04], [1.63, 4.04, 20.48], [0.0, 1.49, 20.49], [0.01, 0.34, 20.93], [1.65, 3.63, 22.68], [6.46, 15.16, 23.2], [1.61, 2.54, 23.19], [1.57, 1.43, 23.75], [1.62, 7.54, 7.08], [3.24, 8.85, 7.52], [1.62, 6.38, 7.4], [1.62, 5.2, 7.77], [3.24, 8.62, 9.65], [1.62, 10.01, 10.01], [6.48, 7.47, 10.06], [6.49, 6.33, 10.48], [1.62, 9.65, 12.19], [0.0, 5.98, 12.65], [1.62, 8.51, 12.65], [1.62, 7.37, 13.1], [3.24, 5.62, 14.8], [1.62, 7.01, 15.26], [3.24, 9.55, 15.26], [0.0, 8.41, 15.71], [1.62, 6.66, 17.41], [0.0, 8.05, 17.87], [1.62, 5.52, 17.87], [1.62, 9.45, 18.32], [3.24, 7.69, 20.04], [1.62, 9.1, 20.47], [6.48, 6.56, 20.48], [6.48, 5.42, 20.93], [1.59, 8.78, 22.63], [6.48, 5.1, 23.11], [1.62, 7.59, 22.94], [1.63, 6.42, 23.24], [1.62, 12.61, 7.08], [3.24, 13.91, 7.52], [1.62, 11.44, 7.4], [1.62, 10.26, 7.77], [3.24, 13.68, 9.65], [1.62, 15.07, 10.01], [6.48, 12.54, 10.06], [6.49, 11.39, 10.48], [1.62, 14.71, 12.19], [0.0, 11.04, 12.65], [1.62, 13.57, 12.65], [1.62, 12.43, 13.1], [3.24, 10.68, 14.8], [1.62, 12.08, 15.26], [3.24, 14.61, 15.26], [0.0, 13.47, 15.71], [1.62, 11.72, 17.41], [0.0, 13.12, 17.87], [1.62, 10.58, 17.87], [1.62, 14.51, 18.32], [3.24, 12.76, 20.04], [1.62, 14.18, 20.49], [6.47, 11.63, 20.47], [6.45, 10.49, 20.9], [1.65, 13.94, 22.67], [0.06, 10.19, 23.08], [1.66, 12.74, 22.94], [1.64, 11.56, 23.22], [4.86, 2.48, 7.08], [6.48, 3.78, 7.52], [4.86, 1.31, 7.4], [4.86, 0.13, 7.77], [6.48, 3.56, 9.65], [4.86, 4.95, 10.01], [3.24, 2.41, 10.06], [3.24, 1.26, 10.48], [4.86, 4.58, 12.19], [3.24, 0.91, 12.65], [4.86, 3.44, 12.65], [4.86, 2.3, 13.1], [6.49, 0.56, 14.8], [4.86, 1.95, 15.26], [6.49, 4.48, 15.26], [3.24, 3.34, 15.71], [4.86, 1.59, 17.41], [3.24, 2.99, 17.87], [4.86, 0.46, 17.87], [4.86, 4.38, 18.32], [0.0, 2.63, 20.06], [4.87, 4.04, 20.5], [3.25, 1.5, 20.48], [3.25, 0.36, 20.92], [4.88, 3.78, 22.7], [3.26, 0.06, 23.1], [4.89, 2.57, 22.95], [4.9, 1.39, 23.19], [4.86, 7.54, 7.08], [6.48, 8.85, 7.52], [4.86, 6.38, 7.4], [4.86, 5.2, 7.77], [6.48, 8.62, 9.65], [4.86, 10.01, 10.01], [3.24, 7.47, 10.06], [3.24, 6.33, 10.48], [4.86, 9.65, 12.19], [3.24, 5.98, 12.65], [4.86, 8.51, 12.65], [4.86, 7.37, 13.1], [6.49, 5.62, 14.8], [4.86, 7.01, 15.26], [6.49, 9.55, 15.26], [3.24, 8.41, 15.71], [4.86, 6.66, 17.41], [3.24, 8.05, 17.87], [4.86, 5.52, 17.87], [4.86, 9.45, 18.32], [6.48, 7.69, 20.03], [4.86, 9.1, 20.45], [3.25, 6.55, 20.49], [3.26, 5.42, 20.94], [4.9, 8.77, 22.63], [3.26, 5.1, 23.21], [4.88, 7.67, 23.13], [4.85, 6.59, 23.74], [4.86, 12.61, 7.08], [6.48, 13.91, 7.52], [4.86, 11.44, 7.4], [4.86, 10.26, 7.77], [6.48, 13.68, 9.65], [4.86, 15.07, 10.01], [3.24, 12.54, 10.06], [3.24, 11.39, 10.48], [4.86, 14.71, 12.19], [3.24, 11.04, 12.65], [4.86, 13.57, 12.65], [4.86, 12.43, 13.1], [6.49, 10.68, 14.8], [4.86, 12.08, 15.26], [6.49, 14.61, 15.26], [3.24, 13.47, 15.71], [4.86, 11.72, 17.41], [3.24, 13.12, 17.87], [4.86, 10.58, 17.87], [4.86, 14.51, 18.32], [0.01, 12.78, 20.04], [4.87, 14.16, 20.48], [3.26, 11.62, 20.48], [3.27, 10.48, 20.91], [4.87, 13.68, 22.71], [3.17, 10.1, 23.1], [4.84, 12.57, 23.2], [4.81, 11.43, 23.69], [2.34, 10.93, 36.16], [0.17, 10.92, 35.54], [1.25, 12.82, 34.78], [0.18, 10.92, 33.25], [1.25, 12.82, 32.48], [2.32, 10.92, 31.72], [1.24, 12.82, 30.18], [2.32, 10.91, 29.42], [0.15, 10.93, 28.69], [2.37, 10.91, 27.12], [0.17, 10.91, 26.42], [1.24, 12.83, 25.86], [2.34, 14.73, 36.16], [0.17, 14.72, 35.54], [1.25, 1.43, 34.78], [0.18, 14.72, 33.25], [1.25, 1.43, 32.48], [2.32, 14.72, 31.72], [1.23, 1.43, 30.19], [2.31, 14.73, 29.45], [0.15, 14.73, 28.65], [2.32, 14.74, 27.16], [0.17, 14.73, 26.34], [1.24, 1.43, 25.65], [5.58, 12.83, 36.16], [3.41, 12.82, 35.54], [4.49, 14.72, 34.78], [3.42, 12.82, 33.25], [4.49, 14.72, 32.48], [5.56, 12.82, 31.72], [4.49, 14.72, 30.18], [5.56, 12.83, 29.44], [3.39, 12.82, 28.7], [5.57, 12.82, 27.14], [3.4, 12.84, 26.45], [4.48, 14.72, 25.82], [2.34, 3.33, 36.16], [0.17, 3.33, 35.54], [1.25, 5.23, 34.78], [0.18, 3.33, 33.25], [1.25, 5.23, 32.48], [2.32, 3.33, 31.72], [1.25, 5.24, 30.18], [2.31, 3.33, 29.45], [0.15, 3.33, 28.67], [2.32, 3.31, 27.16], [0.16, 3.33, 26.38], [1.25, 5.21, 25.85], [5.58, 1.43, 36.16], [3.41, 1.43, 35.54], [4.49, 3.33, 34.78], [3.42, 1.43, 33.25], [4.49, 3.33, 32.48], [5.56, 1.43, 31.72], [4.49, 3.33, 30.18], [5.56, 1.43, 29.43], [3.38, 1.43, 28.71], [5.59, 1.43, 27.13], [3.4, 1.43, 26.45], [4.47, 3.35, 25.85], [2.34, 7.13, 36.16], [0.17, 7.13, 35.54], [1.25, 9.03, 34.78], [0.18, 7.13, 33.25], [1.25, 9.02, 32.48], [2.32, 7.13, 31.72], [1.25, 9.03, 30.17], [2.32, 7.14, 29.41], [0.14, 7.13, 28.71], [2.38, 7.16, 27.1], [0.18, 7.14, 26.46], [1.26, 9.05, 25.79], [5.58, 5.23, 36.16], [3.41, 5.23, 35.54], [4.49, 7.13, 34.78], [3.42, 5.23, 33.25], [4.49, 7.13, 32.48], [5.56, 5.23, 31.72], [4.48, 7.13, 30.18], [5.56, 5.23, 29.45], [3.39, 5.23, 28.69], [5.57, 5.24, 27.15], [3.4, 5.22, 26.41], [4.5, 7.05, 25.65], [5.58, 9.03, 36.16], [3.41, 9.03, 35.54], [4.49, 10.93, 34.78], [3.42, 9.03, 33.25], [4.49, 10.92, 32.48], [5.56, 9.03, 31.72], [4.48, 10.93, 30.19], [5.55, 9.03, 29.44], [3.41, 9.03, 28.6], [5.58, 9.02, 27.14], [3.47, 9.05, 26.26], [4.52, 11.01, 25.61]], "largest_force_eV_per_A": 0.227}, "run_times": ["structure search with the learned potential PET-MAD and D3 (264 atoms): 1,156 s on 16 vCPUs (AMD EPYC).", "r²SCAN+rVV10 potentials and edges of a bulk crystal in our DFT code (4 atoms): 4 s on 16 vCPUs (AMD EPYC).", "HSE06 band edges of a bulk crystal in our DFT code (4 atoms): 6 s on 16 vCPUs (AMD EPYC).", "r²SCAN+rVV10 relaxation of a slab in our DFT code, 3 runs (96 to 264 atoms): 150 to 1,536 s each on 16 vCPUs (AMD EPYC).", "r²SCAN+rVV10 single point of a slab in our DFT code, 3 runs (96 to 264 atoms): 95 to 487 s each on 16 vCPUs (AMD EPYC)."]}